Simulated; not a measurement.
{"formula": "Ba(AsF6)2", "space_group": "P1", "property": "infrared spectrum", "method": {"name": "r²SCAN+rVV10, from the harmonic vibrations at Γ and the Born charges, with the response to a field in r²SCAN", "program": "dft", "known_error": "In our tests of r²SCAN on 200 measured infrared and Raman lines of 41 crystals, half of the frequencies were within 1.6% and nine in ten within 7%, soft ones worst, but no intensity was compared with a measurement."}, "notes": ["By symmetry, the optical modes are 42A, seen in both Raman and infrared spectra.", "Only a few kinds of bond are examined in naming a mode's motion, so it may also stretch others.", "The lines are at their harmonic, transverse frequencies. Stability away from Γ wasn't calculated. Intensities are areas, averaged over directions and for a mole of the formula as it's written. A relative one has the largest as 100. Only the main shares of the kinetic energy are given.", "The remaining notes are on the crystal's structure and ground state.", "The gap of a halide in r²SCAN+rVV10 is typically 25 to 35% too narrow, by our tests."], "caution": "Some of these results are doubtful; see the notes after them.", "structure": {"cell": {"a": 4.907, "b": 5.307, "c": 9.508, "alpha": 89.7, "beta": 104.37, "gamma": 117.48}, "sites": [["Ba", "1a", 0, 0, 0], ["As", "1a", 0.2495, 0.5433, 0.7354], ["As", "1a", 0.3627, 0.6747, 0.2629], ["F", "1a", 0.0426, 0.512, 0.0935], ["F", "1a", 0.3313, 0.8524, 0.8504], ["F", "1a", 0.1953, 0.2412, 0.6461], ["F", "1a", 0.1375, 0.4071, 0.348], ["F", "1a", 0.1862, 0.8836, 0.2862], ["F", "1a", 0.6294, 0.7476, 0.7139], ["F", "1a", 0.4489, 0.4612, 0.9035], ["F", "1a", 0.562, -0.0669, 0.1511], ["F", "1a", 0.5146, 0.4653, 0.2059], ["F", "1a", 0.676, 0.8453, 0.4116], ["F", "1a", 1.0668, 0.6446, 0.5895], ["F", "1a", 0.9018, 0.3549, 0.7907]], "relaxed_in": "r²SCAN+rVV10", "starting_structure": "a guess, made by putting other elements into another crystal's structure, and relaxing or resizing it with learned potentials"}, "values": {"infrared_active_lines": 42, "strongest_line_cm-1": 673, "its_intensity_km_per_mol": 324, "total_intensity_km_per_mol": 2837, "highest_polar_longitudinal_frequency_cm-1": 784, "lines": [{"frequency_cm-1": 42, "symmetry": "A", "relative_intensity": 0, "raman_active": true, "kinetic_energy": "F 65%, As 32%", "motion": "shifts AsF₆ groups"}, {"frequency_cm-1": 50, "symmetry": "A", "relative_intensity": 2, "raman_active": true, "kinetic_energy": "F 58%, As 28%", "motion": "shifts AsF₆ groups"}, {"frequency_cm-1": 69, "symmetry": "A", "relative_intensity": 5, "raman_active": true, "kinetic_energy": "F 62%, Ba 23%"}, {"frequency_cm-1": 85, "symmetry": "A", "relative_intensity": 6, "raman_active": true, "kinetic_energy": "F 70%, Ba 22%", "motion": "turns AsF₆ groups"}, {"frequency_cm-1": 92, "symmetry": "A", "relative_intensity": 0, "raman_active": true, "kinetic_energy": "F 93%", "motion": "turns AsF₆ groups"}, {"frequency_cm-1": 94, "symmetry": "A", "relative_intensity": 3, "raman_active": true, "kinetic_energy": "F 82%", "motion": "turns AsF₆ groups"}, {"frequency_cm-1": 98, "symmetry": "A", "relative_intensity": 6, "raman_active": true, "kinetic_energy": "F 77%, Ba 20%", "motion": "turns AsF₆ groups"}, {"frequency_cm-1": 105, "symmetry": "A", "relative_intensity": 3, "raman_active": true, "kinetic_energy": "F 84%", "motion": "turns AsF₆ groups"}, {"frequency_cm-1": 116, "symmetry": "A", "relative_intensity": 3, "raman_active": true, "kinetic_energy": "F 65%, As 26%", "motion": "shifts AsF₆ groups"}, {"frequency_cm-1": 120, "symmetry": "A", "relative_intensity": 6, "raman_active": true, "kinetic_energy": "F 69%, Ba 24%", "motion": "turns AsF₆ groups"}, {"frequency_cm-1": 127, "symmetry": "A", "relative_intensity": 10, "raman_active": true, "kinetic_energy": "F 65%, Ba 28%"}, {"frequency_cm-1": 145, "symmetry": "A", "relative_intensity": 14, "raman_active": true, "kinetic_energy": "Ba 53%, F 39%"}, {"frequency_cm-1": 234, "symmetry": "A", "relative_intensity": 0, "raman_active": true, "kinetic_energy": "F 100%", "motion": "bends AsF₆ groups"}, {"frequency_cm-1": 236, "symmetry": "A", "relative_intensity": 0, "raman_active": true, "kinetic_energy": "F 100%", "motion": "bends AsF₆ groups"}, {"frequency_cm-1": 247, "symmetry": "A", "relative_intensity": 0, "raman_active": true, "kinetic_energy": "F 99%", "motion": "bends AsF₆ groups"}, {"frequency_cm-1": 249, "symmetry": "A", "relative_intensity": 0, "raman_active": true, "kinetic_energy": "F 100%", "motion": "bends AsF₆ groups"}, {"frequency_cm-1": 252, "symmetry": "A", "relative_intensity": 0, "raman_active": true, "kinetic_energy": "F 99%", "motion": "bends AsF₆ groups"}, {"frequency_cm-1": 257, "symmetry": "A", "relative_intensity": 0, "raman_active": true, "kinetic_energy": "F 100%", "motion": "bends AsF₆ groups"}, {"frequency_cm-1": 355, "symmetry": "A", "relative_intensity": 8, "raman_active": true, "kinetic_energy": "F 95%", "motion": "bends AsF₆ groups"}, {"frequency_cm-1": 357, "symmetry": "A", "relative_intensity": 5, "raman_active": true, "kinetic_energy": "F 90%", "motion": "bends AsF₆ groups"}, {"frequency_cm-1": 358, "symmetry": "A", "relative_intensity": 13, "raman_active": true, "kinetic_energy": "F 88%", "motion": "bends AsF₆ groups"}, {"frequency_cm-1": 363, "symmetry": "A", "relative_intensity": 33, "raman_active": true, "kinetic_energy": "F 73%, As 27%", "motion": "bends AsF₆ groups"}, {"frequency_cm-1": 364, "symmetry": "A", "relative_intensity": 29, "raman_active": true, "kinetic_energy": "F 72%, As 28%", "motion": "bends AsF₆ groups"}, {"frequency_cm-1": 367, "symmetry": "A", "relative_intensity": 63, "raman_active": true, "kinetic_energy": "F 76%, As 24%", "motion": "bends AsF₆ groups"}, {"frequency_cm-1": 369, "symmetry": "A", "relative_intensity": 19, "raman_active": true, "kinetic_energy": "F 88%", "motion": "bends AsF₆ groups"}, {"frequency_cm-1": 376, "symmetry": "A", "relative_intensity": 2, "raman_active": true, "kinetic_energy": "F 97%", "motion": "bends AsF₆ groups"}, {"frequency_cm-1": 378, "symmetry": "A", "relative_intensity": 31, "raman_active": true, "kinetic_energy": "F 91%", "motion": "bends AsF₆ groups"}, {"frequency_cm-1": 393, "symmetry": "A", "relative_intensity": 50, "raman_active": true, "kinetic_energy": "F 80%, As 20%", "motion": "bends AsF₆ groups"}, {"frequency_cm-1": 395, "symmetry": "A", "relative_intensity": 52, "raman_active": true, "kinetic_energy": "F 80%, As 20%", "motion": "bends AsF₆ groups"}, {"frequency_cm-1": 414, "symmetry": "A", "relative_intensity": 2, "raman_active": true, "kinetic_energy": "F 79%, As 21%", "motion": "bends AsF₆ groups"}, {"frequency_cm-1": 483, "symmetry": "A", "relative_intensity": 18, "raman_active": true, "kinetic_energy": "F 98%", "motion": "stretches As–F antisymmetrically"}, {"frequency_cm-1": 494, "symmetry": "A", "relative_intensity": 14, "raman_active": true, "kinetic_energy": "F 97%", "motion": "stretches As–F antisymmetrically"}, {"frequency_cm-1": 528, "symmetry": "A", "relative_intensity": 30, "raman_active": true, "kinetic_energy": "F 97%", "motion": "stretches As–F antisymmetrically"}, {"frequency_cm-1": 538, "symmetry": "A", "relative_intensity": 10, "raman_active": true, "kinetic_energy": "F 97%", "motion": "stretches As–F antisymmetrically"}, {"frequency_cm-1": 627, "symmetry": "A", "relative_intensity": 64, "raman_active": true, "kinetic_energy": "F 93%", "motion": "stretches As–F"}, {"frequency_cm-1": 645, "symmetry": "A", "relative_intensity": 1, "raman_active": true, "kinetic_energy": "F 95%", "motion": "stretches As–F"}, {"frequency_cm-1": 673, "symmetry": "A", "relative_intensity": 100, "raman_active": true, "kinetic_energy": "F 74%, As 26%", "motion": "stretches As–F antisymmetrically"}, {"frequency_cm-1": 674, "symmetry": "A", "relative_intensity": 60, "raman_active": true, "kinetic_energy": "F 73%, As 27%", "motion": "stretches As–F antisymmetrically"}, {"frequency_cm-1": 733, "symmetry": "A", "relative_intensity": 43, "raman_active": true, "kinetic_energy": "F 81%, As 19%", "motion": "stretches As–F antisymmetrically"}, {"frequency_cm-1": 739, "symmetry": "A", "relative_intensity": 82, "raman_active": true, "kinetic_energy": "F 77%, As 23%", "motion": "stretches As–F antisymmetrically"}, {"frequency_cm-1": 754, "symmetry": "A", "relative_intensity": 84, "raman_active": true, "kinetic_energy": "F 80%, As 20%", "motion": "stretches As–F antisymmetrically"}, {"frequency_cm-1": 778, "symmetry": "A", "relative_intensity": 3, "raman_active": true, "kinetic_energy": "F 76%, As 24%", "motion": "stretches As–F antisymmetrically"}]}, "ground_state": {"method": "r²SCAN+rVV10", "program": "dft", "energy_above_hull_meV_per_atom": 0, "magnetic_order": "none"}, "notes_on_the_results": {"notes": ["The second strongest line, at 754 cm⁻¹, is 84% as strong as the strongest, so a small error could make them change places.", "The Born charges, as means over directions and each element's atoms, are 2.60 for Ba, 3.85 for As and −0.86 for F. A line's dipole needn't follow from the mean Born charges, since their principal values run from −1.51 to −0.53 for F.", "The remaining notes are on the crystal's structure and ground state.", "The crystal's relaxation moved far from the starting structure."]}, "run_times": {"this_property": ["r²SCAN+rVV10 finite-difference Γ-point phonons with their ground state (15 atoms, 60 k-points): 5.1 min on 16 vCPUs (Intel Xeon).", "r²SCAN DFPT permittivity and Born charges with their ground state (15 atoms, 60 k-points, further k-points of its own for the field's response): 21 s on 16 vCPUs (Intel Xeon).", "Together these used 87 vCPU-minutes."]}}